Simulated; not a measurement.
{"material": "F-43m AlSb(110) on Fm-3m RbI(100)", "family": "junctions of semiconductors and insulators", "design": {"substrate": "RbI", "film": "AlSb", "fit": 1}, "method": "One abrupt interface between two stoichiometric slabs in vacuum, at 0 K, with the film strained to the substrate. Indices are on the axes of each space group's standard setting. Each crystal was relaxed beforehand in r²SCAN+rVV10 in VASP. The learned potential PET-MAD ranked its faces and endings, and with D3 chose the arrangement, and but for magnetic metals and some other magnets set the film's thinning and inner displacements and each slab's far face, which DFT holds as they are. r²SCAN+rVV10 in our DFT code (PAW, 480 eV, dipole correction) relaxed up to 6 Å on each side of the interface, and the same atoms of each slab alone, for up to three pairs of endings. The values are those of the pair with the highest work of separation less the cost of its two cuts, which is the potential's less what the bare slabs gain in DFT. Band edges are those of the unstrained bulk crystals in HSE06, plus any spin–orbit shift from r²SCAN in VASP, lined up by the atoms' potentials in each slab's middle, and followed to the interface along any field there.", "check_against_measurements": {"summary": "The valence offsets were compared with published measurements on 103 pairs, whatever face was measured, and the conduction offsets on 40, many of them derived from measured gaps. They were 0.91 and 0.93 eV off (root mean square). Half of the valence offsets were within 0.38 eV, but 19 missed by over 1 eV, and the worst by 3.9 eV. Sorted afterwards, those with a face that is said to be made neutral by a partly filled plane, or with a warning of a field, did no better than predicting no change, and those with a gap of over 6 eV were about 1.2 eV off. The work and the dipole are unchecked. About a fifth of the library was added after this comparison: most of its magnets, ordered alloys and semimetals, every crystal of over 24 atoms, and those with Pr, Nd or a noble gas.", "properties": {"valence offset": {"bar": "missed, with a mean error in a change of 0.92 eV, against a bar of 0.35 and 1.76 for predicting no change", "least_change_taken_as_resolved": "0.95 eV"}, "conduction offset": {"bar": "missed, with a mean error in a change of 0.70 eV, against a bar of 0.35 and 1.42 for predicting no change", "least_change_taken_as_resolved": "0.95 eV"}}}, "known_limit": "Our DFT code often warns that a k-mesh, which is shifted off Γ, lacks the crystal's symmetry. For 107 bulk crystals with that warning, the HSE06 gaps were within 0.1 eV of VASP's. Its effect on the slabs is untested.", "warnings": ["Nothing tests how far the two crystals would react in time, or whether this interface could be grown. Other faces, endings or oxygen contents can give very different values."], "caution": "Some of these results are doubtful; see the notes after them.", "substrate": {"formula": "RbI", "space_group": "Fm-3m", "lattice_lengths_A": [7.315, 7.315, 7.315], "face": "(100)", "cells_in_the_ending": 1, "outer_planes_before_relaxing": "RbI, RbI at 3.7 Å", "on_the_relaxed_bare_face": "each element's outermost atom lies at a depth of 0.0 Å for I and 0.0 Å for Rb", "hse06_gap_eV": 4.61, "r2scan_rvv10_gap_without_spin_orbit_coupling_eV": 4.42, "spin_orbit_coupling_included": true, "bare_ionisation_energy_eV": 5.89, "bare_electron_affinity_eV": 1.28}, "film": {"formula": "AlSb", "space_group": "F-43m", "lattice_lengths_A": [6.165, 6.165, 6.165], "face": "(110)", "cells_in_the_ending": 1, "outer_planes_before_relaxing": "AlSb, AlSb at 2.2 Å", "on_the_relaxed_bare_face": "each element's outermost atom lies at a depth of 0.0 Å for Sb and 0.8 Å for Al", "note": "The lattice lengths are the unstrained crystal's, and the bare levels the strained film's.", "hse06_gap_eV": 1.55, "r2scan_rvv10_gap_without_spin_orbit_coupling_eV": 1.45, "spin_orbit_coupling_included": true, "bare_ionisation_energy_eV": 5.05, "bare_electron_affinity_eV": 3.49}, "fit": "6 cells of AlSb(110) on 6 of RbI(100), with [1-1-1] along [011], in 160.5 Å² and 192 atoms; the film is strained by +2.8% and −3.1% in the plane and +0.0% along its normal", "values": {"valence_offset_eV": 2.1, "conduction_offset_eV": -0.95, "work_of_separation_J_per_m2": 0.2, "shortest_distance_across_A": 2.79, "interface_dipole_eV": 1.26, "alignment": "straddling (type I), with the lower conduction edge in AlSb and the higher valence edge in AlSb"}, "standard_errors": {}, "definitions": {"valence_offset_eV": "The film's valence edge less the substrate's.", "conduction_offset_eV": "The film's conduction edge less the substrate's.", "work_of_separation_J_per_m2": "The energy to part the interface into two relaxed slabs, with the film still strained.", "shortest_distance_across_A": "The shortest distance between an atom of the substrate and one of the film.", "interface_dipole_eV": "How far joining raises the film's levels against the substrate's, from where a common vacuum level puts them."}, "search": ["the learned potential PET-MAD, with D3's dispersion, relaxed 32 placings, and has a work of separation of 0.20 J/m² for this one", "RbI ends, before relaxing and in one cell of its face, in RbI, RbI at 3.7 Å", "AlSb ends, before relaxing and in one cell of its face, in AlSb, AlSb at 2.2 Å"], "other_endings": [], "bonding": "shortest distance across 2.79 Å (Al–I, the film's atom first); contacts within 1.17 times their covalent radii and 0.7 Å of both atoms' shortest: Al–I 1.2 per nm² at 2.79–2.80 Å, Sb–Rb 3.7 per nm² at 3.69–4.10 Å", "structure": {"cell_A": [[10.345, 0.0, 0.0], [0.0, 15.518, 0.0], [0.0, 0.0, 53.76]], "symbols": "Rb I Rb I Rb I Rb I Rb I Rb I Rb I Rb I Rb I Rb I Rb I Rb I Rb I Rb I Rb I Rb I Rb I Rb I Rb I Rb I Rb I Rb I Rb I Rb I Rb I Rb I Rb I Rb I Rb I Rb I Al Sb Al Sb Al Sb Al Sb Al Sb Al Sb Al Sb Al Sb Al Sb Al Sb Al Sb Al Sb Al Sb Al Sb Al Sb Al Sb Al Sb Al Sb Al Sb Al Sb Al Sb Al Sb Al Sb Al Sb Al Sb Al Sb Al Sb Al Sb Al Sb Al Sb Al Sb Al Sb Al Sb Al Sb Al Sb Al Sb Al Sb Al Sb Al Sb Al Sb Al Sb Al Sb Al Sb Al Sb Al Sb Al Sb Al Sb Al Sb Al Sb Al Sb Al Sb Al Sb Al Sb Al Sb Al Sb Al Sb Al Sb Al Sb Al Sb Al Sb Al Sb Al Sb Al Sb Al Sb Al Sb Al Sb", "substrate_atoms": 60, "positions_from_the_learned_potential_A": [[0.0, 0.0, 6.7], [2.59, 2.59, 6.68], [2.6, 2.6, 10.34], [5.17, 0.0, 10.35], [0.0, 0.0, 14.0], [2.59, 2.59, 14.0], [2.57, 2.58, 17.59], [10.33, 15.5, 17.78], [10.23, 0.06, 21.53], [2.65, 2.56, 21.07], [0.0, 5.18, 6.7], [2.59, 7.76, 6.68], [2.6, 7.77, 10.34], [5.17, 5.17, 10.35], [0.0, 5.17, 14.0], [2.59, 7.76, 14.0], [2.58, 7.68, 17.62], [10.28, 5.12, 17.78], [0.07, 5.29, 21.64], [2.67, 7.69, 21.14], [0.0, 10.35, 6.7], [2.59, 12.94, 6.68], [2.6, 12.94, 10.34], [5.17, 10.35, 10.35], [0.0, 10.35, 14.0], [2.59, 12.93, 14.0], [2.58, 12.94, 17.63], [0.04, 10.35, 17.7], [10.23, 10.17, 21.38], [1.97, 12.96, 22.64], [5.17, 0.0, 6.7], [7.76, 2.59, 6.68], [7.77, 2.6, 10.34], [10.34, 0.0, 10.35], [5.17, 15.52, 14.0], [7.76, 2.59, 14.0], [7.75, 2.53, 17.61], [5.16, 15.5, 17.91], [5.1, 15.46, 21.97], [8.05, 2.63, 22.84], [5.17, 5.18, 6.7], [7.76, 7.76, 6.68], [7.77, 7.77, 10.34], [10.34, 5.17, 10.35], [5.17, 5.17, 14.0], [7.76, 7.76, 14.0], [7.75, 7.78, 17.57], [5.22, 5.11, 17.65], [5.19, 5.13, 21.32], [7.67, 7.72, 21.04], [5.17, 10.35, 6.7], [7.76, 12.94, 6.68], [7.77, 12.94, 10.34], [10.34, 10.35, 10.35], [5.17, 10.35, 14.0], [7.76, 12.93, 14.0], [7.73, 12.89, 17.61], [5.1, 10.35, 17.73], [5.17, 10.28, 21.54], [7.66, 12.9, 21.1], [5.9, 14.31, 46.27], [8.37, 14.58, 47.08], [9.02, 13.42, 44.75], [8.21, 10.85, 44.62], [5.59, 14.68, 42.46], [8.24, 14.69, 42.5], [9.04, 13.4, 40.3], [8.22, 10.84, 40.3], [5.59, 14.7, 38.12], [8.22, 14.72, 38.12], [9.04, 13.4, 35.94], [8.22, 10.84, 35.94], [5.59, 14.7, 33.76], [8.22, 14.72, 33.76], [9.04, 13.4, 31.58], [8.22, 10.84, 31.58], [5.59, 14.7, 29.41], [8.24, 14.7, 29.39], [9.06, 13.46, 27.14], [8.25, 10.88, 27.3], [5.96, 14.28, 25.7], [8.37, 14.61, 24.84], [5.9, 6.55, 46.27], [8.37, 6.82, 47.08], [9.02, 5.67, 44.75], [8.21, 3.09, 44.62], [5.59, 6.92, 42.46], [8.24, 6.93, 42.5], [9.04, 5.64, 40.3], [8.22, 3.08, 40.3], [5.59, 6.94, 38.12], [8.22, 6.96, 38.12], [9.04, 5.64, 35.94], [8.22, 3.08, 35.94], [5.59, 6.94, 33.76], [8.22, 6.96, 33.76], [9.04, 5.64, 31.58], [8.22, 3.08, 31.58], [5.58, 6.91, 29.43], [8.22, 6.96, 29.41], [8.98, 5.66, 27.2], [8.22, 3.09, 27.24], [5.9, 6.57, 25.66], [8.38, 6.83, 24.86], [9.35, 1.38, 46.27], [1.48, 1.65, 47.08], [2.12, 0.49, 44.75], [1.32, 13.44, 44.62], [9.04, 1.75, 42.46], [1.34, 1.76, 42.5], [2.14, 0.47, 40.3], [1.33, 13.42, 40.3], [9.04, 1.76, 38.12], [1.33, 1.78, 38.12], [2.14, 0.47, 35.94], [1.33, 13.42, 35.94], [9.04, 1.76, 33.76], [1.33, 1.78, 33.76], [2.14, 0.47, 31.58], [1.33, 13.42, 31.58], [9.04, 1.75, 29.4], [1.33, 1.77, 29.39], [2.07, 0.5, 27.14], [1.36, 13.42, 27.17], [9.13, 1.63, 25.21], [1.42, 1.67, 24.84], [9.35, 9.14, 46.27], [1.48, 9.41, 47.08], [2.12, 8.25, 44.75], [1.32, 5.68, 44.62], [9.04, 9.51, 42.46], [1.34, 9.52, 42.5], [2.14, 8.23, 40.3], [1.33, 5.66, 40.3], [9.04, 9.52, 38.12], [1.33, 9.54, 38.12], [2.14, 8.23, 35.94], [1.33, 5.66, 35.94], [9.04, 9.52, 33.76], [1.33, 9.54, 33.76], [2.14, 8.23, 31.58], [1.33, 5.66, 31.58], [9.07, 9.51, 29.44], [1.36, 9.54, 29.39], [2.12, 8.28, 27.14], [1.28, 5.71, 27.29], [9.36, 9.15, 25.67], [1.46, 9.42, 24.83], [2.45, 3.97, 46.27], [4.92, 4.24, 47.08], [5.57, 3.08, 44.75], [4.77, 0.5, 44.62], [2.15, 4.33, 42.46], [4.79, 4.35, 42.5], [5.59, 3.06, 40.3], [4.77, 0.49, 40.3], [2.14, 4.35, 38.12], [4.77, 4.37, 38.12], [5.59, 3.06, 35.94], [4.77, 0.49, 35.94], [2.14, 4.35, 33.76], [4.77, 4.37, 33.76], [5.59, 3.06, 31.58], [4.77, 0.49, 31.58], [2.14, 4.34, 29.42], [4.78, 4.35, 29.39], [5.58, 3.07, 27.16], [4.73, 0.51, 27.24], [2.37, 3.97, 25.66], [4.84, 4.28, 24.89], [2.45, 11.73, 46.27], [4.92, 12.0, 47.08], [5.57, 10.84, 44.75], [4.77, 8.26, 44.62], [2.15, 12.09, 42.46], [4.79, 12.11, 42.5], [5.59, 10.82, 40.3], [4.77, 8.25, 40.3], [2.14, 12.11, 38.12], [4.77, 12.13, 38.12], [5.59, 10.82, 35.94], [4.77, 8.25, 35.94], [2.14, 12.11, 33.76], [4.77, 12.13, 33.76], [5.59, 10.82, 31.58], [4.77, 8.25, 31.58], [2.14, 12.12, 29.38], [4.78, 12.13, 29.41], [5.61, 10.83, 27.23], [4.76, 8.28, 27.29], [2.36, 11.93, 25.18], [5.0, 11.96, 24.93]], "relaxed_positions_A": [[0.0, 0.0, 6.7], [2.59, 2.59, 6.68], [2.6, 2.6, 10.34], [5.17, 0.0, 10.35], [0.0, 0.0, 14.0], [2.59, 2.59, 14.0], [2.57, 2.59, 17.6], [10.33, 15.49, 17.75], [10.24, 0.05, 21.51], [2.63, 2.57, 21.08], [0.0, 5.18, 6.7], [2.59, 7.76, 6.68], [2.6, 7.77, 10.34], [5.17, 5.17, 10.35], [0.0, 5.17, 14.0], [2.59, 7.76, 14.0], [2.58, 7.68, 17.63], [10.27, 5.12, 17.76], [0.08, 5.29, 21.65], [2.66, 7.71, 21.14], [0.0, 10.35, 6.7], [2.59, 12.94, 6.68], [2.6, 12.94, 10.34], [5.17, 10.35, 10.35], [0.0, 10.35, 14.0], [2.59, 12.93, 14.0], [2.58, 12.95, 17.65], [0.04, 10.36, 17.67], [10.22, 10.2, 21.38], [2.01, 12.94, 22.61], [5.17, 0.0, 6.7], [7.76, 2.59, 6.68], [7.77, 2.6, 10.34], [10.34, 0.0, 10.35], [5.17, 15.52, 14.0], [7.76, 2.59, 14.0], [7.75, 2.53, 17.62], [5.16, 15.51, 17.86], [5.09, 15.48, 21.96], [8.07, 2.63, 22.83], [5.17, 5.18, 6.7], [7.76, 7.76, 6.68], [7.77, 7.77, 10.34], [10.34, 5.17, 10.35], [5.17, 5.17, 14.0], [7.76, 7.76, 14.0], [7.74, 7.79, 17.58], [5.22, 5.11, 17.63], [5.18, 5.13, 21.31], [7.68, 7.72, 21.06], [5.17, 10.35, 6.7], [7.76, 12.94, 6.68], [7.77, 12.94, 10.34], [10.34, 10.35, 10.35], [5.17, 10.35, 14.0], [7.76, 12.93, 14.0], [7.72, 12.89, 17.62], [5.09, 10.35, 17.7], [5.16, 10.29, 21.52], [7.64, 12.92, 21.11], [5.9, 14.31, 46.28], [8.38, 14.58, 47.09], [9.02, 13.42, 44.76], [8.22, 10.85, 44.63], [5.6, 14.68, 42.47], [8.24, 14.69, 42.51], [9.04, 13.4, 40.31], [8.23, 10.84, 40.31], [5.59, 14.7, 38.13], [8.23, 14.72, 38.13], [9.04, 13.4, 35.95], [8.23, 10.84, 35.95], [5.59, 14.7, 33.77], [8.23, 14.72, 33.77], [9.04, 13.4, 31.59], [8.23, 10.84, 31.59], [5.6, 14.7, 29.43], [8.24, 14.7, 29.39], [9.06, 13.45, 27.15], [8.25, 10.87, 27.3], [5.94, 14.29, 25.68], [8.37, 14.6, 24.83], [5.9, 6.55, 46.28], [8.38, 6.82, 47.09], [9.02, 5.67, 44.76], [8.22, 3.09, 44.63], [5.6, 6.92, 42.47], [8.24, 6.93, 42.51], [9.04, 5.64, 40.31], [8.23, 3.08, 40.31], [5.59, 6.94, 38.13], [8.23, 6.96, 38.13], [9.04, 5.64, 35.95], [8.23, 3.08, 35.95], [5.59, 6.94, 33.77], [8.23, 6.96, 33.77], [9.04, 5.64, 31.59], [8.23, 3.08, 31.59], [5.58, 6.92, 29.44], [8.22, 6.95, 29.42], [8.99, 5.66, 27.2], [8.23, 3.08, 27.24], [5.89, 6.58, 25.64], [8.38, 6.82, 24.86], [9.35, 1.38, 46.28], [1.48, 1.65, 47.09], [2.13, 0.49, 44.76], [1.32, 13.44, 44.63], [9.05, 1.75, 42.47], [1.34, 1.76, 42.51], [2.14, 0.47, 40.31], [1.33, 13.42, 40.31], [9.04, 1.76, 38.13], [1.33, 1.78, 38.13], [2.14, 0.47, 35.95], [1.33, 13.42, 35.95], [9.04, 1.76, 33.77], [1.33, 1.78, 33.77], [2.14, 0.47, 31.59], [1.33, 13.42, 31.59], [9.04, 1.76, 29.41], [1.33, 1.77, 29.4], [2.08, 0.5, 27.15], [1.35, 13.43, 27.17], [9.13, 1.62, 25.21], [1.42, 1.66, 24.83], [9.35, 9.14, 46.28], [1.48, 9.41, 47.09], [2.13, 8.25, 44.76], [1.32, 5.68, 44.63], [9.05, 9.51, 42.47], [1.34, 9.52, 42.51], [2.14, 8.23, 40.31], [1.33, 5.66, 40.31], [9.04, 9.52, 38.13], [1.33, 9.54, 38.13], [2.14, 8.23, 35.95], [1.33, 5.66, 35.95], [9.04, 9.52, 33.77], [1.33, 9.54, 33.77], [2.14, 8.23, 31.59], [1.33, 5.66, 31.59], [9.07, 9.51, 29.45], [1.36, 9.54, 29.39], [2.11, 8.27, 27.14], [1.29, 5.71, 27.28], [9.35, 9.16, 25.64], [1.46, 9.43, 24.81], [2.46, 3.97, 46.28], [4.93, 4.24, 47.09], [5.57, 3.08, 44.76], [4.77, 0.5, 44.63], [2.15, 4.33, 42.47], [4.79, 4.35, 42.51], [5.59, 3.06, 40.31], [4.78, 0.49, 40.31], [2.14, 4.35, 38.13], [4.78, 4.37, 38.13], [5.59, 3.06, 35.95], [4.78, 0.49, 35.95], [2.14, 4.35, 33.77], [4.78, 4.37, 33.77], [5.59, 3.06, 31.59], [4.78, 0.49, 31.59], [2.14, 4.34, 29.43], [4.78, 4.35, 29.39], [5.59, 3.07, 27.17], [4.74, 0.51, 27.25], [2.36, 3.98, 25.62], [4.85, 4.27, 24.88], [2.46, 11.73, 46.28], [4.93, 12.0, 47.09], [5.57, 10.84, 44.76], [4.77, 8.26, 44.63], [2.15, 12.09, 42.47], [4.79, 12.11, 42.51], [5.59, 10.82, 40.31], [4.78, 8.25, 40.31], [2.14, 12.11, 38.13], [4.78, 12.13, 38.13], [5.59, 10.82, 35.95], [4.78, 8.25, 35.95], [2.14, 12.11, 33.77], [4.78, 12.13, 33.77], [5.59, 10.82, 31.59], [4.78, 8.25, 31.59], [2.13, 12.12, 29.39], [4.78, 12.13, 29.42], [5.62, 10.83, 27.23], [4.76, 8.28, 27.28], [2.36, 11.93, 25.18], [5.0, 11.96, 24.93]], "largest_force_eV_per_A": 0.018}, "notes_on_the_results": {"warnings": ["The joined cell has rearranged, moving an atom of I in RbI by 1.5 Å, and another search could end elsewhere."]}, "run_times": ["structure search with the learned potential PET-MAD and D3 (192 atoms): 322 s on 16 vCPUs (AMD EPYC).", "r²SCAN+rVV10 potentials and edges of a bulk crystal in our DFT code, 2 runs (2 atoms): 3 to 8 s each on 16 vCPUs (AMD EPYC).", "HSE06 band edges of a bulk crystal in our DFT code, 2 runs (2 atoms): 5 to 15 s each on 16 vCPUs (AMD EPYC).", "r²SCAN+rVV10 relaxation of a slab in our DFT code, 3 runs (60 to 192 atoms): 86 to 997 s each on 16 vCPUs (Intel Xeon).", "r²SCAN+rVV10 single point of a slab in our DFT code, 3 runs (60 to 192 atoms): 102 to 259 s each on 16 vCPUs (Intel Xeon)."]}